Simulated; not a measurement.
{"series": "Adsorption of compounds of Al on hydroxylated α-Al₂O₃(0001), with 15.3 bridging OH per nm², beyond DFT", "what_changes": "the ligands", "about": "These values are gathered from the members' own records, and the series may have further members that aren't given here. A pair of members is compared in the methods that have both. The methods disagree on it if two put it in opposite orders, each by more than any stated margin, and it's otherwise too close to tell if one is within that margin. Signs are counted likewise. A percentage is null where the mean size is within the margin. Agreement between methods doesn't show that they're right.", "quantities": [{"quantity": "adsorption energy, in eV", "methods_and_checks": ["Plane-wave PAW DFT, with one adsorbate in a periodic slab's cell. A learned potential proposed the poses, r²SCAN+rVV10 relaxed the best, and the other functionals took its lowest structure, which they relaxed again on metals and left as it was elsewhere, so another form may be lower in them. Each value is for the lowest structure found in which the adsorbate stays whole, counted from the clean slab and the free adsorbate, and is negative for binding. A member that reacted in every start, or in effect in its lowest structure, is missing. Reactions weren't searched for and no barrier was calculated, so a member with no remark on a lower product may be only metastable too. Members can also differ in their cell, as each one's coverage shows, and unlike surfaces in their slab's thickness and in how fully they're ended. The methods beyond DFT are single points on r²SCAN+rVV10's structures. The RPA takes the whole slab and PBEsol's orbitals, and rSE adds renormalised single excitations. A CCSD(T)-corrected value is RPA+rSE's on the slab, or failing that r²SCAN+rVV10's, plus CCSD(T)'s difference from it on a capped cluster."], "members": [{"member": "AlCl3", "note": "0.7 per nm²; Al bonded to the surface's O at 2.01 Å, hydrogen-bonded; counted from the monomer, though its vapour can be largely dimers; in r²SCAN+rVV10 its class is unchecked against measurements; in RPA+rSE its class is unchecked against measurements", "RPA+rSE": -2.76, "RPA": -2.56, "r²SCAN+rVV10": -2.99, "rev-vdW-DF2": -2.7, "RPBE-D3": -2.48, "HSE06-D3": -3.2, "ωB97M-V": -2.98}, {"member": "AlMe2Cl", "note": "0.7 per nm²; Al bonded to the surface's O at 1.90 Å, hydrogen-bonded; counted from the monomer, though its vapour can be largely dimers; in r²SCAN+rVV10 its class is unchecked against measurements; in RPA+rSE its class is unchecked against measurements", "RPA+rSE": -1.87, "RPA": -1.66, "r²SCAN+rVV10": -2.02, "rev-vdW-DF2": -1.8, "RPBE-D3": -1.77, "HSE06-D3": -2.12, "ωB97M-V": -2.01}, {"member": "AlMe3", "note": "0.7 per nm²; Al bonded to the surface's O at 1.93 Å; counted from the monomer, though its vapour can be largely dimers; in r²SCAN+rVV10 its class is unchecked against measurements; in RPA+rSE its class is unchecked against measurements", "RPA+rSE": -1.57, "RPA": -1.37, "r²SCAN+rVV10": -1.71, "rev-vdW-DF2": -1.49, "RPBE-D3": -1.49, "HSE06-D3": -1.78, "ωB97M-V": -1.71}], "agreement": {"margin": 0.05, "all methods": {"on_each_member's_sign": {"agree": 3, "disagree": 0}, "on_each_pair's_order": {"agree": 3, "disagree": 0}}, "RPA against RPA+rSE": {"on_each_member's_sign": {"agree": 3, "disagree": 0}, "on_each_pair's_order": {"agree": 3, "disagree": 0}, "mean_difference": 0.203, "mean_absolute_difference_as_percent_of_the_mean_size": 9.8, "mean_absolute_difference_in_changes_between_members_as_percent_of_their_mean_size": 0.8}, "r²SCAN+rVV10 against RPA+rSE": {"on_each_member's_sign": {"agree": 3, "disagree": 0}, "on_each_pair's_order": {"agree": 3, "disagree": 0}, "mean_difference": -0.173, "mean_absolute_difference_as_percent_of_the_mean_size": 8.4, "mean_absolute_difference_in_changes_between_members_as_percent_of_their_mean_size": 7.6}, "rev-vdW-DF2 against RPA+rSE": {"on_each_member's_sign": {"agree": 3, "disagree": 0}, "on_each_pair's_order": {"agree": 3, "disagree": 0}, "mean_difference": 0.07, "mean_absolute_difference_as_percent_of_the_mean_size": 3.4, "mean_absolute_difference_in_changes_between_members_as_percent_of_their_mean_size": 1.7}, "RPBE-D3 against RPA+rSE": {"on_each_member's_sign": {"agree": 3, "disagree": 0}, "on_each_pair's_order": {"agree": 3, "disagree": 0}, "mean_difference": 0.153, "mean_absolute_difference_as_percent_of_the_mean_size": 7.4, "mean_absolute_difference_in_changes_between_members_as_percent_of_their_mean_size": 16.8}, "HSE06-D3 against RPA+rSE": {"on_each_member's_sign": {"agree": 3, "disagree": 0}, "on_each_pair's_order": {"agree": 3, "disagree": 0}, "mean_difference": -0.3, "mean_absolute_difference_as_percent_of_the_mean_size": 14.5, "mean_absolute_difference_in_changes_between_members_as_percent_of_their_mean_size": 19.3}, "ωB97M-V against RPA+rSE": {"on_each_member's_sign": {"agree": 3, "disagree": 0}, "on_each_pair's_order": {"agree": 3, "disagree": 0}, "mean_difference": -0.167, "mean_absolute_difference_as_percent_of_the_mean_size": 8.1, "mean_absolute_difference_in_changes_between_members_as_percent_of_their_mean_size": 6.7}}}]}